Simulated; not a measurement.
{"title": "Diffusion of Sn through Ni₂Si, as an interstitial", "series": ["Guests in Ni₂Si, between the sites", "Sn in silicides, between the sites"], "method": "Plane-wave PAW DFT in our DFT code, in a neutral periodic cell of the ideal crystal, of fixed size, at 0 K, with no zero-point energy or spin–orbit coupling. The learned potential PET-OMat-S 1.0 proposed starting structures, and gives none of the values. r²SCAN relaxed them with quicker settings: a 2×2×2 k-mesh, a smearing of 0.2 eV, coarser grids, larger cores for a host's late metals, and plane waves that fade out around 390 eV. r²SCAN's energies are single points at those structures, on a 7×7×6 mesh (interpolated from a coarser one) with that cutoff at 510 eV and a search for lower electronic and magnetic states, and are extrapolated from a smearing of 0.1 eV to none. PBEsol, RPBE and optB86b-vdW gave single points on the coarse mesh, with spin only where r²SCAN has moments and with those structures stretched to each one's own lattice, and take r²SCAN's correction for the mesh.", "search": "The potential found 54 forms and tried 184 paths between them. r²SCAN then made 36 relaxations, screened the saddles that could matter by single points, and made 25 climbing-image elastic bands, from bent starts. No saddle's vibrations were calculated. The search lets the guest push out a host atom that stays near, but adds no other defect to the ideal crystal. This is diffusion through the perfect lattice, while in a real film grain boundaries are often much faster.", "definitions": "The migration barrier is the highest saddle of the lowest path found on which the guest can travel without end, over the defect's lowest form. The highest saddle over the guest's own element is the solution energy plus the barrier. The guest comes from white (β) Sn. A relaxation volume is by how much the defect would swell the crystal at a fixed shape (which the bulk modulus also assumes), and directions are on the conventional cell's three axes.", "known_errors": "Interstitials' barriers in compounds haven't been checked against measurements. In tests, a final mesh 1.6 times as dense moved 9 barriers by 0.01 eV on average (0.4% of their size, and 0.03 eV at most), and 21 vacancies' formation energies by 0.03 eV on average (1.4% of their size, and 0.13 eV at most). Cells of twice the size moved 14 barriers by 0.09 eV on average (3.0% of their size, and 0.39 eV at most), and 12 vacancies' formation energies by 0.07 eV on average (2.3% of their size, and 0.29 eV at most). VASP in our DFT code's place moved 7 barriers by 0.01 eV on average (0.3% of their size, and 0.02 eV at most), and 4 vacancies' formation energies by 0.01 eV on average (0.3% of their size, and 0.02 eV at most). The search can miss a lower path or form. Of 53 routes that a test searched again, twice as hard and with other potentials, 4 ended with a saddle or a resting form over 0.1 eV lower, and 2 with one that much higher, by up to 23% of the barrier. ", "doubts": ["Some of these results are doubtful; see the notes after them."], "host": {"name": "Ni₂Si", "structure": "Co₂Si type", "space_group": "Pnma (62)", "r²SCAN lattice constants, Å": [4.93, 3.698, 7.01], "r²SCAN bulk modulus, GPa": 219, "supercell": "96 sites, at least 10.19 Å from their images", "formation energy, eV per atom": {"r²SCAN": -0.53, "PBEsol": -0.62, "RPBE": -0.51, "optB86b-vdW": -0.54}, "r²SCAN mean Bader charges, e": {"Ni": -0.28, "Si": 0.56}, "r²SCAN chemical potentials, in eV from the pure elements'": {"Ni-rich": {"Ni": 0.0, "Si": -1.58}, "Si-rich": {"Ni": -0.79, "Si": 0.0}}}, "values": {"migration barrier, eV": {"r²SCAN": 2.12, "PBEsol": 2.09, "RPBE": 1.78, "optB86b-vdW": 1.86}, "solution energy, eV": {"r²SCAN": 5.16, "PBEsol": 5.07, "RPBE": 4.72, "optB86b-vdW": 4.91}, "highest saddle over the guest's own element, eV": {"r²SCAN": 7.28, "PBEsol": 7.16, "RPBE": 6.5, "optB86b-vdW": 6.77}, "directions": "That barrier is for travel along [0 1 0] or any equivalent.", "migration barrier within the (0 0 1) plane or any equivalent, eV": {"r²SCAN": 2.18, "PBEsol": 2.16, "RPBE": 1.9, "optB86b-vdW": 1.99}, "migration barrier in all three dimensions, eV": {"r²SCAN": 2.39, "PBEsol": 2.4, "RPBE": 2.01, "optB86b-vdW": 2.15}, "agreement": "r²SCAN, PBEsol, RPBE and optB86b-vdW put the migration barrier from 1.78 to 2.12 eV, a spread of 16% of r²SCAN's value."}, "rates": {"about": "Each is log₁₀ of a rate in s⁻¹, as ν exp(−E/kT) with that functional's energy. ν is 2.8 THz, the frequency in a sine-shaped well of the limiting hop's r²SCAN height, length and mass. That leaves out the entropy and the number of equivalent hops, which can add two or more decades, and an error of 0.1 eV is 0.75 decades at 400 °C.", "one interstitial's passages over the highest saddle": {"100 °C": {"r²SCAN": -16.2, "PBEsol": -15.8, "RPBE": -11.6, "optB86b-vdW": -12.7}, "400 °C": {"r²SCAN": -3.4, "PBEsol": -3.2, "RPBE": -0.9, "optB86b-vdW": -1.5}, "800 °C": {"r²SCAN": 2.5, "PBEsol": 2.6, "RPBE": 4.1, "optB86b-vdW": 3.7}}}, "the lowest form, in r²SCAN": {"form": "The guest is on a site of Si, 0.01 Å from its centre. An atom of Si (2.8 Å from the guest) stands on a site of Ni. An atom of Ni (4.4 Å from the guest) lies off the sites, 2.04 Å from an atom of Si.", "guest's nearest atoms' distances, Å": {"Ni": [2.43, 2.45, 2.45, 2.46, 2.46, 2.58, 2.61, 2.63, 2.63, 2.65], "Si": [2.79, 3.08, 3.12]}, "guest's Bader charge, e": 0.59, "guest's Bader volume, Å³": 13.9, "guest's moment, μB": 0.0, "relaxation volume, Å³": 27.8, "atoms around the guest (x y z from it, Å)": "Ni 0.19 0.00 2.42; Ni 1.29 1.99 0.64; Ni 1.29 -1.99 0.64; Ni -0.67 1.97 -1.33; Ni -0.67 -1.96 -1.33; Ni 0.72 0.00 -2.47; Ni -2.60 0.00 -0.21; Ni -1.25 -1.93 1.28; Ni -1.25 1.93 1.28; Ni 2.63 0.00 -0.37; Si -1.72 0.00 -2.20; Si -2.32 0.00 2.02; Si 2.46 0.00 1.91; Si 2.04 -1.83 -1.63; Si 2.04 1.83 -1.63"}, "the highest saddle, in r²SCAN": {"on a hop in which": "an atom of Si moves 2.61 Å, the guest moves 2.44 Å, an atom of Ni moves 2.32 Å and an atom of Ni moves 1.37 Å", "guest's nearest atoms' distances, Å": {"Ni": [2.27, 2.34, 2.41, 2.57, 2.58, 2.59, 2.78, 2.89], "Si": [2.45, 2.57, 2.85]}, "guest's Bader charge, e": 0.47, "guest's Bader volume, Å³": 14.3, "guest's moment, μB": 0.0, "relaxation volume, Å³": 33.1, "atoms around the guest (x y z from it, Å)": "Ni -0.54 2.20 -0.17; Ni 0.78 -0.80 2.06; Ni -2.07 -0.74 -0.98; Si 1.72 -1.19 -1.28; Si -1.90 -0.81 1.53; Ni -0.42 -2.54 0.09; Ni 1.64 1.14 -1.64; Ni 2.11 1.23 0.86; Ni -0.01 -0.70 -2.69; Si -1.46 1.25 -2.11; Ni -1.06 1.11 2.45; Ni -2.85 1.16 0.67; Ni 2.00 -2.57 0.69; Si 1.29 3.15 -0.46; Si 1.19 1.15 3.06"}, "path": {"about": "Energies here are r²SCAN's with the quicker settings, over form A, which is the lowest with the final ones. These hops can be repeated without end, and each round advances the guest by 3.7 Å along [0 1 0] on average.", "forms": {"A": {"energy, eV": 0.0, "form": "The guest is on a site of Si, 0.01 Å from its centre. An atom of Si (2.8 Å from the guest) stands on a site of Ni. An atom of Ni (4.4 Å from the guest) lies off the sites, 2.04 Å from an atom of Si."}, "B": {"energy, eV": 1.08, "form": "The guest is on a site of Ni, 0.15 Å from its centre. Empty or shared site: Ni (3.5 Å from the guest). An atom of Ni (2.4 Å from the guest) lies off the sites, 2.1 Å from an atom of Si. An atom of Ni (4.3 Å from the guest) lies off the sites, 2.14 Å from an atom of Ni."}, "C": {"energy, eV": 0.86, "form": "The guest is on a site of Ni, 0.11 Å from its centre. Empty or shared site: Ni (3.4 Å from the guest). An atom of Ni (2.6 Å from the guest) lies off the sites, 2.07 Å from an atom of Si. An atom of Ni (3.9 Å from the guest) lies off the sites, 2.05 Å from an atom of Si."}, "D": {"energy, eV": 1.26, "form": "The guest is on a site of Ni, 0.28 Å from its centre. Empty or shared sites: Si (2.6 Å from the guest), Ni (2.9 Å from the guest). An atom of Ni (2.3 Å from the guest) lies off the sites, 2.06 Å from an atom of Si. An atom of Si (3.2 Å from the guest) lies off the sites, 2.06 Å from an atom of Ni. An atom of Ni (3.6 Å from the guest) lies off the sites, 2.08 Å from an atom of Si."}}, "hops": [{"from": "A", "to": "B", "in which": "an atom of Si moves 2.61 Å, the guest moves 2.44 Å, an atom of Ni moves 2.32 Å and an atom of Ni moves 1.37 Å", "top, eV": 2.14}, {"from": "B", "to": "C", "in which": "an atom of Ni moves 1.45 Å and an atom of Ni moves 1.35 Å", "top, eV": 1.49}, {"from": "C", "to": "D", "in which": "an atom of Ni moves 0.93 Å and an atom of Ni moves 0.83 Å", "top, eV": 1.27}, {"from": "D", "to": "C", "in which": "an atom of Ni moves 0.93 Å and an atom of Ni moves 0.83 Å", "top, eV": 1.27}, {"from": "C", "to": "B", "in which": "an atom of Ni moves 1.45 Å and an atom of Ni moves 1.35 Å", "top, eV": 1.49}, {"from": "B", "to": "A", "in which": "an atom of Si moves 2.61 Å, the guest moves 2.44 Å, an atom of Ni moves 2.32 Å and an atom of Ni moves 1.37 Å", "top, eV": 2.14}]}, "notes_on_the_results": {"doubts": ["With the highest saddle the whole cell distorts (its far half by 0.12 Å), so that energy may depend much on the cell's size."]}, "run_times": ["r²SCAN relaxation of the perfect supercell, in our DFT code (96 atoms): 31 s on 16 vCPUs (AMD EPYC).", "r²SCAN single points at the full cutoff, on the fine mesh with a search for lower electronic states, and on the coarse mesh, in our DFT code, 10 runs (96 to 97 atoms): 29 to 50 s each on one H100.", "single points in PBEsol, RPBE, optB86b-vdW, in our DFT code, 2 runs (96 to 97 atoms): 16 to 41 s each on one H100.", "relaxations of a reference crystal or molecule in each functional, in our DFT code, 8 runs (1 to 12 atoms): 6 to 52 s each on 8 vCPUs (AMD EPYC).", "a search for forms and paths with the learned potential PET-OMat-S 1.0, which only proposes structures (97 atoms): 6,983 s on 8 vCPUs (AMD EPYC).", "a stretch of the search for the lowest path, which is many r²SCAN relaxations and elastic bands, in our DFT code (97 atoms): 506 s on one H100."]}